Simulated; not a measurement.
{"property": "segregation of a dopant, solute or vacancy to a planar fault", "host": "GaN", "host_structure": "wurtzite", "fault": "extrinsic stacking fault on (0 0 0 1)", "guest": "Ge on a site of N, at a charge of −1", "series": ["Guests on sites of N at the extrinsic stacking fault on (0 0 0 1) in wurtzite GaN"], "definition": "A segregation energy is that of the cell with the guest at a site, less that with it at the reference, 13.9 Å from the fault's middle. A negative one means that the fault binds the guest. The cell has a uniform background of opposite charge, and no free carriers. The record is for this charge alone, which needn't be the stable one. The fault is polar: in r²SCAN an electron's potential energy steps by −0.287 eV across it, as the height rises towards the cation face. So a negative guest lies 0.287 eV higher anywhere below the fault, until free carriers screen the step. Its energies are shifted to count from the crystal on the other side, with the repeated cell's own field taken out. Every method takes r²SCAN's step, so they agree more than they otherwise would.", "method": "r²SCAN, with plane waves and PAW, in a fixed periodic cell of 264 sites, in which the faults lie 29 Å apart and the guest 11.0 Å from its images. The learned potential PET-MAD, which knows no charge, relaxed 24 starts, with the guest or its neighbours pushed off each site. r²SCAN relaxed every atom, from each ideal site, shaken and without symmetry. The plane waves faded out smoothly about a cutoff of 510 eV, with Gaussian smearing of 0.01 eV, and energies are taken to zero width. The k-mesh was 2×2×1, shifted off Γ. The DFT code's search for lower electronic states ran on each final structure, and included magnetic ones. HSE06 and PBEsol repeated the main sites as single points on r²SCAN's structures, at 480 and 480 eV. The structures were scaled by 1.000 for PBEsol, which brings the pure host to that functional's own volume. There is no spin–orbit coupling, and no vibration or temperature. Neighbours are listed out to 2.37 Å, or to 1.22 times the nearest one's distance if that is more.", "known_errors": "No segregation energy has been checked against a measurement. Wider or longer cells moved ten guests' energies by 0.003 eV (3%) on average, and at most by 0.019. A search with about three times the starts, and harder shakes, changed one of 32 cases drawn at random by over 0.01 eV: an interstitial H, by 0.08. None of those guests had a lone pair.", "segregation_energy_on_the_site_nearest_the_fault's_middle_eV": {"r2SCAN": -0.018, "HSE06": -0.043, "PBEsol": 0.007}, "agreement": "A method is within 0.01 of zero, so the sign is unsure. They span 0.05, or 221% of their mean size.", "lowest_site_near_the_fault": {"height_ang": 3.57, "segregation_energy_eV": {"r2SCAN": -0.049, "HSE06": -0.07, "PBEsol": -0.029}}, "sites": [{"height_ang": 0.98, "segregation_energy_eV": {"r2SCAN": -0.018, "HSE06": -0.043, "PBEsol": 0.007}, "r2SCAN": {"without_the_guest": {"stacking": "cubic", "neighbours_ang": "3 Ga at 1.947, 1 Ga at 1.953", "bader_charge_e": -1.66}, "neighbours_ang": "3 Ga at 2.208, 1 Ga at 2.217", "move_off_the_site_ang": 0.0, "bader_charge_e": -0.77, "gap_on_a_mesh_that_misses_the_band_edges_eV": 1.61}}, {"height_ang": -1.62, "segregation_energy_eV": {"r2SCAN": 0.073, "HSE06": 0.056, "PBEsol": 0.091}, "r2SCAN": {"without_the_guest": {"stacking": "cubic", "neighbours_ang": "3 Ga at 1.947, 1 Ga at 1.954", "bader_charge_e": -1.66}, "neighbours_ang": "3 Ga at 2.209, 1 Ga at 2.219", "move_off_the_site_ang": 0.0, "bader_charge_e": -0.77, "gap_on_a_mesh_that_misses_the_band_edges_eV": 1.51}}, {"height_ang": 3.57, "segregation_energy_eV": {"r2SCAN": -0.049, "HSE06": -0.07, "PBEsol": -0.029}, "r2SCAN": {"without_the_guest": {"stacking": "cubic", "neighbours_ang": "3 Ga at 1.948, 1 Ga at 1.953", "bader_charge_e": -1.66}, "neighbours_ang": "4 Ga at 2.212", "move_off_the_site_ang": 0.02, "bader_charge_e": -0.8, "gap_on_a_mesh_that_misses_the_band_edges_eV": 1.67}}, {"height_ang": -4.21, "segregation_energy_eV": {"r2SCAN": 0.209}, "r2SCAN": {"without_the_guest": {"stacking": "hexagonal", "neighbours_ang": "3 Ga at 1.946, 1 Ga at 1.952", "bader_charge_e": -1.66}, "neighbours_ang": "3 Ga at 2.209, 1 Ga at 2.224", "move_off_the_site_ang": 0.01, "bader_charge_e": -0.78, "gap_on_a_mesh_that_misses_the_band_edges_eV": 1.41}}, {"height_ang": -11.99, "segregation_energy_eV": {"r2SCAN": 0.287}, "r2SCAN": {"without_the_guest": {"stacking": "hexagonal", "neighbours_ang": "4 Ga at 1.948", "bader_charge_e": -1.67}, "neighbours_ang": "3 Ga at 2.210, 1 Ga at 2.219", "move_off_the_site_ang": 0.01, "bader_charge_e": -0.81, "gap_on_a_mesh_that_misses_the_band_edges_eV": 1.4}}, {"height_ang": 13.94, "role": "the reference", "stands_at_eV": 0.0, "r2SCAN": {"without_the_guest": {"stacking": "hexagonal", "neighbours_ang": "4 Ga at 1.948", "bader_charge_e": -1.67}, "neighbours_ang": "3 Ga at 2.210, 1 Ga at 2.219", "move_off_the_site_ang": 0.01, "bader_charge_e": -0.81, "gap_on_a_mesh_that_misses_the_band_edges_eV": 1.44}}], "clean_fault_r2SCAN": {"energy_mJ_per_m2": 78.7, "expansion_along_the_normal_ang": 0.013, "volume_for_each_site_ang3": 11.38}, "perfect_crystal_r2SCAN": {"space_group": "P6_3mc (186)", "unstrained_cell_to_which_the_indices_refer": {"a_ang": 3.184, "b_ang": 3.184, "c_ang": 5.184, "alpha": 90.0, "beta": 90.0, "gamma": 120.0}, "bulk_modulus_at_fixed_shape_and_sites_GPa": 197, "unstrained_gap_eV": 2.37}, "structures_r2SCAN": {"about": "The atoms are those nearest the guest, in Å from it, with z along the fault's normal.", "cell_ang": [[9.551, -5.514, 0.0], [0.0, 11.029, 0.0], [0.0, 0.0, 28.526]], "at_a_height_of_0.98_ang": ["Ge 0.000 0.000 0.000", "Ga 1.803 1.041 0.735", "Ga -0.001 -2.082 0.736", "Ga -1.804 1.041 0.735", "Ga 0.000 0.000 -2.217", "N 1.657 2.851 0.004", "N 3.297 0.009 0.004", "N -1.641 -2.860 0.004", "N 1.640 -2.860 0.004", "N -3.297 0.009 0.004", "N -1.657 2.850 0.004", "N -1.649 -0.952 -2.707", "N 0.000 1.904 -2.707", "N 1.649 -0.952 -2.707", "N 1.657 0.957 2.708", "N 0.000 -1.914 2.708", "N -1.657 0.956 2.708"], "at_the_reference": ["Ge 0.000 0.000 0.000", "Ga -1.799 1.038 0.755", "Ga -0.001 -2.077 0.755", "Ga 1.799 1.039 0.755", "Ga 0.000 0.000 -2.219", "Ga 0.000 0.000 3.183", "N 1.663 2.846 0.019", "N 3.296 0.017 0.019", "N -1.633 -2.863 0.019", "N 1.632 -2.863 0.019", "N -3.296 0.017 0.019", "N -1.663 2.845 0.019", "N -1.651 0.953 -2.702", "N 0.000 -1.906 -2.702", "N 1.650 0.953 -2.702", "N -1.655 0.955 2.716", "N -0.001 -1.911 2.716", "N 1.654 0.955 2.717"]}, "run_times": ["r²SCAN relaxation of the perfect crystal, in the DFT code (4 atoms): 12 s on 8 vCPUs (AMD EPYC).", "r²SCAN relaxation of a fault, with single points of it and of the perfect crystal, in the DFT code, 2 runs (22 to 42 atoms): 70 to 102 s each on 16 vCPUs (AMD EPYC).", "a search of a guest's sites and forms on the learned potential PET-MAD (264 atoms): 389 s on 16 vCPUs (AMD EPYC).", "r²SCAN runs of the wide cell without a guest, in the DFT code, 2 runs (264 atoms): 41 to 280 s each on 16 vCPUs (AMD EPYC, Intel Xeon).", "r²SCAN relaxation and single point of a guest at one site, in the DFT code, 6 runs (264 atoms): 518 to 964 s each on 16 vCPUs (AMD EPYC, Intel Xeon).", "HSE06 single points on r²SCAN's structures, in the DFT code (264 atoms): 8,492 s on 32 vCPUs (AMD EPYC 9755).", "PBEsol search for the perfect crystal's volume, in the DFT code (4 atoms): 4 s on 8 vCPUs (AMD EPYC).", "PBEsol single points on r²SCAN's structures, in the DFT code, 4 runs (264 atoms): 282 to 454 s each on 16 vCPUs (AMD EPYC, Intel Xeon)."]}